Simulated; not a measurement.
{"material": "Im-3 IrP₃(100) on R-3m LiCoO₂(10-14)", "family": "junctions of semiconductors and insulators", "design": {"substrate": "LiCoO2", "film": "IrP3", "fit": 1}, "method": "One abrupt interface between two stoichiometric slabs in vacuum, at 0 K, with the film strained to the substrate. Indices are on the axes of each space group's standard setting. Each crystal was relaxed beforehand in r²SCAN+rVV10 in VASP. The learned potential PET-MAD ranked its faces and endings, and with D3 chose the arrangement, and but for magnetic metals and some other magnets set the film's thinning and inner displacements and each slab's far face, which DFT holds as they are. r²SCAN+rVV10 in our DFT code (PAW, 480 eV, dipole correction) relaxed up to 6 Å on each side of the interface, and the same atoms of each slab alone, for up to three pairs of endings. The values are those of the pair with the highest work of separation less the cost of its two cuts, which is the potential's less what the bare slabs gain in DFT. Band edges are those of the unstrained bulk crystals in HSE06, plus any spin–orbit shift from r²SCAN in VASP, lined up by the atoms' potentials in each slab's middle, and followed to the interface along any field there.", "check_against_measurements": {"summary": "The valence offsets were compared with published measurements on 103 pairs, whatever face was measured, and the conduction offsets on 40, many of them derived from measured gaps. They were 0.91 and 0.93 eV off (root mean square). Half of the valence offsets were within 0.38 eV, but 19 missed by over 1 eV, and the worst by 3.9 eV. Sorted afterwards, those with a face that is said to be made neutral by a partly filled plane, or with a warning of a field, did no better than predicting no change, and those with a gap of over 6 eV were about 1.2 eV off. The work and the dipole are unchecked. About a fifth of the library was added after this comparison: most of its magnets, ordered alloys and semimetals, every crystal of over 24 atoms, and those with Pr, Nd or a noble gas.", "properties": {"valence offset": {"bar": "missed, with a mean error in a change of 0.92 eV, against a bar of 0.35 and 1.76 for predicting no change", "least_change_taken_as_resolved": "0.95 eV"}, "conduction offset": {"bar": "missed, with a mean error in a change of 0.70 eV, against a bar of 0.35 and 1.42 for predicting no change", "least_change_taken_as_resolved": "0.95 eV"}}}, "known_limit": "Our DFT code often warns that a k-mesh, which is shifted off Γ, lacks the crystal's symmetry. For 107 bulk crystals with that warning, the HSE06 gaps were within 0.1 eV of VASP's. Its effect on the slabs is untested.", "warnings": ["LiCoO₂ is taken to have no magnetic order, and so has no spin here, whether or not r²SCAN would give it a moment.", "Nothing tests how far the two crystals would react in time, or whether this interface could be grown. Other faces, endings or oxygen contents can give very different values."], "caution": "Some of these results are doubtful; see the notes after them.", "substrate": {"formula": "LiCoO2", "space_group": "R-3m", "lattice_lengths_A": [2.803, 2.803, 13.86], "face": "(10-14)", "cells_in_the_ending": 1, "outer_planes_before_relaxing": "LiCoO₂, LiCoO₂ at 2.1 Å", "on_the_relaxed_bare_face": "each element's outermost atom lies at a depth of 0.0 Å for O, 0.0 Å for Li and 0.1 Å for Co", "hse06_gap_eV": 4.25, "r2scan_rvv10_gap_without_spin_orbit_coupling_eV": 1.92, "spin_orbit_coupling_included": false, "bare_ionisation_energy_eV": 6.38, "bare_electron_affinity_eV": 2.13}, "film": {"formula": "IrP3", "space_group": "Im-3", "lattice_lengths_A": [8.019, 8.019, 8.019], "face": "(100)", "cells_in_the_ending": 1, "outer_planes_before_relaxing": "P₂, P₄ at 1.1 Å, Ir₄ at 2.0 Å, P₄ at 2.9 Å (the cut goes through a plane of P₄, and leaves it partly filled, with P₂)", "on_the_relaxed_bare_face": "each element's outermost atom lies at a depth of 0.0 Å for P and 1.4 Å for Ir", "note": "The lattice lengths are the unstrained crystal's, and the bare levels the strained film's.", "hse06_gap_eV": 0.7, "r2scan_rvv10_gap_without_spin_orbit_coupling_eV": 0.28, "spin_orbit_coupling_included": true, "bare_ionisation_energy_eV": 4.97, "bare_electron_affinity_eV": 4.27}, "fit": "1 cell of IrP₃(100) on 4 of LiCoO₂(10-14), with [010] along [4-40-1], in 63.2 Å² and 240 atoms; the film is strained by −0.5% and −1.1% in the plane and +0.5% along its normal", "values": {"valence_offset_eV": 2.49, "conduction_offset_eV": -1.07, "work_of_separation_J_per_m2": 1.47, "shortest_distance_across_A": 1.67, "interface_dipole_eV": 1.08, "alignment": "straddling (type I), with the lower conduction edge in IrP₃ and the higher valence edge in IrP₃"}, "standard_errors": {}, "definitions": {"valence_offset_eV": "The film's valence edge less the substrate's.", "conduction_offset_eV": "The film's conduction edge less the substrate's.", "work_of_separation_J_per_m2": "The energy to part the interface into two relaxed slabs, with the film still strained.", "shortest_distance_across_A": "The shortest distance between an atom of the substrate and one of the film.", "interface_dipole_eV": "How far joining raises the film's levels against the substrate's, from where a common vacuum level puts them."}, "search": ["the learned potential PET-MAD, with D3's dispersion, relaxed 32 placings, and has a work of separation of 1.36 J/m² for this one", "LiCoO₂ ends, before relaxing and in one cell of its face, in LiCoO₂, LiCoO₂ at 2.1 Å", "IrP₃ ends, before relaxing and in one cell of its face, in P₂, P₄ at 1.1 Å, Ir₄ at 2.0 Å, P₄ at 2.9 Å (the cut goes through a plane of P₄, and leaves it partly filled, with P₂)"], "other_endings": [], "bonding": "shortest distance across 1.67 Å (P–O, the film's atom first); contacts within 1.17 times their covalent radii and 0.7 Å of both atoms' shortest: P–O 3.2 per nm² at 1.67–1.70 Å, P–Co 3.2 per nm² at 2.15–2.23 Å", "structure": {"cell_A": [[5.606, 5.641, 0.0], [-5.606, 5.641, 0.0], [0.0, 0.0, 56.0]], "symbols": "O Li Co O O Li Co O O Li Co O O Li Co O O Li Co O O Li Co O O Li Co O O Li Co O O Li Co O O Li Co O O Li Co O O Li Co O O Li Co O O Li Co O O Li Co O O Li Co O O Li Co O O Li Co O O Li Co O O Li Co O O Li Co O O Li Co O O Li Co O O Li Co O O Li Co O O Li Co O O Li Co O O Li Co O O Li Co O O Li Co O O Li Co O O Li Co O O Li Co O O Li Co O O Li Co O O Li Co O P P P P P P Ir Ir Ir Ir P P P P P P P P P P P P Ir Ir Ir Ir P P P P P P P P P P P P Ir Ir Ir Ir P P P P P P P P P P P P Ir Ir Ir Ir P P P P P P P P P P P P Ir Ir Ir Ir P P P P P P P P P P P P Ir Ir Ir Ir P P P P P P", "substrate_atoms": 144, "positions_from_the_learned_potential_A": [[-1.4, 7.35, 7.54], [-2.8, 5.85, 7.54], [2.8, 2.95, 7.65], [4.21, 4.27, 7.66], [2.8, 3.08, 9.47], [-1.4, 7.14, 9.55], [4.2, 4.37, 9.58], [0.0, 5.65, 9.67], [4.2, 4.44, 11.51], [2.8, 2.92, 11.58], [-2.8, 5.75, 11.58], [-1.4, 7.05, 11.66], [-2.8, 5.84, 13.49], [4.2, 4.32, 13.57], [-1.4, 7.14, 13.57], [-0.0, 8.44, 13.65], [-1.4, 7.23, 15.48], [-2.8, 5.71, 15.56], [2.8, 2.89, 15.56], [-1.4, 9.83, 15.64], [2.8, 2.98, 17.47], [-1.4, 7.1, 17.55], [4.2, 4.28, 17.55], [-0.0, 11.22, 17.62], [4.2, 4.37, 19.45], [2.8, 2.84, 19.5], [-2.81, 5.66, 19.53], [-1.4, 6.95, 19.57], [-2.81, 5.73, 21.45], [-1.4, 9.85, 21.52], [-1.4, 7.04, 21.48], [0.02, 8.35, 21.55], [-1.42, 7.05, 23.33], [-2.82, 5.64, 23.53], [-2.79, 8.43, 23.46], [-1.42, 9.69, 23.46], [1.4, 1.71, 7.54], [0.0, 0.21, 7.54], [0.0, 2.95, 7.65], [1.4, 4.27, 7.66], [0.0, 3.08, 9.47], [1.4, 1.5, 9.55], [1.4, 4.37, 9.58], [-2.8, 5.65, 9.67], [1.4, 4.44, 11.51], [0.0, 2.92, 11.58], [0.0, 0.1, 11.58], [-4.2, 7.05, 11.66], [0.0, 0.2, 13.49], [1.4, 4.32, 13.57], [1.4, 1.5, 13.57], [-2.8, 8.44, 13.65], [1.4, 1.59, 15.48], [0.0, 0.07, 15.56], [0.0, 2.89, 15.56], [1.4, 4.19, 15.64], [0.0, 2.98, 17.47], [1.4, 1.46, 17.55], [1.4, 4.28, 17.55], [2.8, 5.58, 17.62], [1.41, 4.37, 19.46], [0.01, 2.83, 19.56], [-0.01, 0.03, 19.54], [-4.21, 6.96, 19.6], [-0.0, 0.12, 21.45], [1.38, 4.21, 21.57], [1.39, 1.41, 21.52], [-2.81, 8.31, 21.6], [1.42, 1.44, 23.4], [5.45, 5.57, 23.47], [0.11, 2.7, 23.71], [1.42, 4.03, 23.56], [1.4, 7.35, 7.54], [0.0, 5.85, 7.54], [0.0, 8.59, 7.65], [-4.2, 4.27, 7.66], [0.0, 8.72, 9.47], [1.4, 7.14, 9.55], [-4.2, 4.37, 9.58], [2.8, 5.65, 9.67], [-4.2, 4.44, 11.51], [0.0, 8.57, 11.58], [0.0, 5.75, 11.58], [1.4, 7.05, 11.66], [0.0, 5.84, 13.49], [-4.2, 4.32, 13.57], [1.4, 7.14, 13.57], [2.8, 8.44, 13.65], [1.4, 7.23, 15.48], [0.0, 5.71, 15.56], [0.0, 8.53, 15.56], [1.4, 9.83, 15.64], [0.0, 8.62, 17.47], [1.4, 7.1, 17.55], [-4.2, 4.28, 17.55], [-2.8, 5.58, 17.62], [-4.21, 4.37, 19.45], [-0.0, 8.47, 19.54], [0.01, 5.67, 19.53], [1.41, 6.97, 19.63], [0.01, 5.75, 21.44], [1.39, 9.8, 21.44], [1.42, 7.06, 21.57], [2.81, 8.39, 21.78], [1.39, 7.09, 23.46], [0.16, 5.55, 23.59], [-0.1, 8.33, 23.55], [1.29, 9.74, 24.02], [-1.4, 1.71, 7.54], [2.8, 5.85, 7.54], [-2.8, 2.95, 7.65], [-1.4, 4.27, 7.66], [-2.8, 3.08, 9.47], [-1.4, 1.5, 9.55], [-1.4, 4.37, 9.58], [0.0, 0.01, 9.67], [-1.4, 4.44, 11.51], [-2.8, 2.92, 11.58], [2.8, 5.75, 11.58], [4.2, 7.05, 11.66], [2.8, 5.84, 13.49], [-1.4, 4.32, 13.57], [-1.4, 1.5, 13.57], [-0.0, 2.8, 13.65], [-1.4, 1.59, 15.48], [2.8, 5.71, 15.56], [-2.8, 2.89, 15.56], [-1.4, 4.19, 15.64], [-2.8, 2.98, 17.47], [-1.4, 1.46, 17.55], [-1.4, 4.28, 17.55], [-0.0, 5.58, 17.62], [-1.4, 4.37, 19.45], [2.81, 8.45, 19.5], [2.81, 5.67, 19.55], [4.2, 6.98, 19.64], [2.81, 5.76, 21.47], [-1.39, 4.16, 21.43], [-1.4, 1.43, 21.59], [-0.01, 2.72, 21.64], [-1.36, 1.45, 23.48], [2.8, 5.47, 23.59], [2.83, 8.22, 23.84], [-1.32, 4.04, 24.26], [-0.98, 8.15, 48.46], [0.62, 9.75, 48.46], [-0.93, 4.07, 47.81], [0.57, 2.55, 47.8], [3.34, 6.86, 47.57], [1.91, 5.41, 47.57], [-3.02, 3.34, 47.02], [2.67, 3.28, 47.02], [-0.15, 0.45, 47.02], [-0.21, 6.17, 47.02], [-3.74, 5.36, 46.17], [-2.22, 6.91, 46.17], [0.61, 8.16, 46.14], [-0.97, 9.75, 46.14], [-1.79, 3.27, 45.07], [1.43, 3.36, 45.07], [-0.22, 1.69, 45.07], [-0.13, 4.94, 45.07], [-0.99, 9.78, 43.92], [0.64, 8.13, 43.92], [-2.2, 6.92, 43.85], [-3.76, 5.35, 43.85], [2.63, 3.31, 43.04], [-2.98, 3.31, 43.04], [-0.18, 6.13, 43.04], [-0.18, 0.49, 43.04], [1.85, 5.35, 42.19], [3.41, 6.92, 42.19], [0.64, 2.49, 42.14], [-0.99, 4.14, 42.13], [-1.78, 8.92, 41.02], [1.43, 8.99, 41.02], [-0.23, 7.34, 41.02], [-0.13, 10.57, 41.02], [-0.99, 4.14, 39.91], [0.64, 2.49, 39.91], [3.4, 6.92, 39.86], [1.85, 5.35, 39.86], [-2.98, 3.31, 39.01], [2.63, 3.31, 39.01], [-0.18, 0.49, 39.01], [-0.18, 6.13, 39.01], [-3.76, 5.35, 38.16], [-2.2, 6.92, 38.16], [0.64, 8.13, 38.1], [-0.99, 9.78, 38.1], [-1.78, 3.28, 36.99], [1.43, 3.34, 36.99], [-0.23, 1.7, 36.99], [-0.13, 4.93, 36.99], [-0.99, 9.78, 35.88], [0.64, 8.13, 35.88], [-2.2, 6.92, 35.83], [-3.76, 5.35, 35.83], [2.63, 3.31, 34.98], [-2.98, 3.31, 34.98], [-0.18, 6.13, 34.98], [-0.18, 0.49, 34.98], [1.85, 5.35, 34.13], [3.41, 6.92, 34.13], [0.64, 2.49, 34.07], [-0.99, 4.14, 34.07], [-1.78, 8.92, 32.96], [1.43, 8.99, 32.96], [-0.23, 7.34, 32.96], [-0.13, 10.57, 32.96], [-0.99, 4.14, 31.85], [0.64, 2.49, 31.85], [3.4, 6.92, 31.8], [1.85, 5.35, 31.8], [-2.98, 3.31, 30.95], [2.63, 3.31, 30.94], [-0.18, 0.49, 30.95], [-0.18, 6.13, 30.95], [-3.75, 5.35, 30.17], [-2.2, 6.93, 30.14], [0.64, 8.13, 30.1], [-1.01, 9.79, 30.08], [-1.77, 3.26, 28.92], [1.44, 3.35, 28.87], [-0.22, 1.68, 28.88], [-0.12, 4.92, 28.89], [-1.01, 9.79, 27.88], [0.63, 8.11, 27.92], [-2.23, 6.91, 27.83], [-3.75, 5.38, 27.88], [2.66, 3.28, 26.92], [-3.03, 3.38, 26.99], [-0.22, 6.18, 26.94], [-0.12, 0.45, 26.91], [1.9, 5.41, 26.3], [3.34, 6.9, 26.21], [0.57, 2.51, 25.9], [-1.08, 4.15, 25.93], [0.8, 9.78, 25.6], [-0.78, 8.16, 25.61]], "relaxed_positions_A": [[-1.4, 7.35, 7.54], [-2.8, 5.85, 7.54], [2.8, 2.95, 7.65], [4.21, 4.27, 7.66], [2.8, 3.08, 9.47], [-1.4, 7.14, 9.55], [4.2, 4.37, 9.58], [0.0, 5.65, 9.67], [4.2, 4.44, 11.51], [2.8, 2.92, 11.58], [-2.8, 5.75, 11.58], [-1.4, 7.05, 11.66], [-2.8, 5.84, 13.49], [4.2, 4.32, 13.57], [-1.4, 7.14, 13.57], [0.0, 8.44, 13.65], [-1.4, 7.23, 15.48], [-2.8, 5.71, 15.56], [2.8, 2.89, 15.56], [-1.4, 9.83, 15.64], [2.8, 2.98, 17.47], [-1.4, 7.1, 17.55], [4.2, 4.28, 17.55], [0.0, 11.22, 17.62], [4.2, 4.38, 19.46], [2.79, 2.85, 19.51], [-2.81, 5.67, 19.52], [-1.4, 6.97, 19.57], [-2.81, 5.74, 21.44], [-1.4, 9.88, 21.51], [-1.4, 7.06, 21.47], [0.03, 8.37, 21.54], [-1.43, 7.07, 23.31], [-2.81, 5.68, 23.51], [-2.8, 8.44, 23.47], [-1.43, 9.7, 23.45], [1.4, 1.71, 7.54], [0.0, 0.21, 7.54], [0.0, 2.95, 7.65], [1.4, 4.27, 7.66], [0.0, 3.08, 9.47], [1.4, 1.5, 9.55], [1.4, 4.37, 9.58], [-2.8, 5.65, 9.67], [1.4, 4.44, 11.51], [0.0, 2.92, 11.58], [0.0, 0.1, 11.58], [-4.2, 7.05, 11.66], [0.0, 0.2, 13.49], [1.4, 4.32, 13.57], [1.4, 1.5, 13.57], [-2.8, 8.44, 13.65], [1.4, 1.59, 15.48], [0.0, 0.07, 15.56], [0.0, 2.89, 15.56], [1.4, 4.19, 15.64], [0.0, 2.98, 17.47], [1.4, 1.46, 17.55], [1.4, 4.28, 17.55], [2.8, 5.58, 17.62], [1.41, 4.38, 19.46], [0.01, 2.84, 19.56], [-0.01, 0.04, 19.54], [-4.21, 6.97, 19.6], [-0.01, 0.14, 21.45], [1.38, 4.23, 21.57], [1.39, 1.42, 21.52], [-2.82, 8.33, 21.6], [1.43, 1.44, 23.39], [5.44, 5.61, 23.48], [0.11, 2.71, 23.72], [1.43, 4.04, 23.56], [1.4, 7.35, 7.54], [0.0, 5.85, 7.54], [0.0, 8.59, 7.65], [-4.2, 4.27, 7.66], [0.0, 8.72, 9.47], [1.4, 7.14, 9.55], [-4.2, 4.37, 9.58], [2.8, 5.65, 9.67], [-4.2, 4.44, 11.51], [0.0, 8.57, 11.58], [0.0, 5.75, 11.58], [1.4, 7.05, 11.66], [0.0, 5.84, 13.49], [-4.2, 4.32, 13.57], [1.4, 7.14, 13.57], [2.8, 8.44, 13.65], [1.4, 7.23, 15.48], [0.0, 5.71, 15.56], [0.0, 8.53, 15.56], [1.4, 9.83, 15.64], [0.0, 8.62, 17.47], [1.4, 7.1, 17.55], [-4.2, 4.28, 17.55], [-2.8, 5.58, 17.62], [-4.21, 4.38, 19.45], [-0.01, 8.49, 19.53], [0.01, 5.68, 19.53], [1.42, 6.98, 19.63], [0.01, 5.78, 21.43], [1.37, 9.85, 21.43], [1.41, 7.08, 21.56], [2.81, 8.42, 21.83], [1.39, 7.13, 23.46], [0.16, 5.58, 23.6], [-0.11, 8.35, 23.54], [1.3, 9.74, 23.97], [-1.4, 1.71, 7.54], [2.8, 5.85, 7.54], [-2.8, 2.95, 7.65], [-1.4, 4.27, 7.66], [-2.8, 3.08, 9.47], [-1.4, 1.5, 9.55], [-1.4, 4.37, 9.58], [0.0, 0.01, 9.67], [-1.4, 4.44, 11.51], [-2.8, 2.92, 11.58], [2.8, 5.75, 11.58], [4.2, 7.05, 11.66], [2.8, 5.84, 13.49], [-1.4, 4.32, 13.57], [-1.4, 1.5, 13.57], [0.0, 2.8, 13.65], [-1.4, 1.59, 15.48], [2.8, 5.71, 15.56], [-2.8, 2.89, 15.56], [-1.4, 4.19, 15.64], [-2.8, 2.98, 17.47], [-1.4, 1.46, 17.55], [-1.4, 4.28, 17.55], [0.0, 5.58, 17.62], [-1.4, 4.37, 19.45], [2.8, 8.46, 19.47], [2.8, 5.68, 19.55], [4.19, 6.99, 19.65], [2.8, 5.78, 21.47], [-1.36, 4.2, 21.42], [-1.41, 1.45, 21.59], [-0.03, 2.74, 21.63], [-1.4, 1.49, 23.5], [2.81, 5.48, 23.59], [2.79, 8.34, 23.77], [-1.31, 4.06, 24.22], [-0.93, 8.07, 48.44], [0.67, 9.68, 48.44], [-0.88, 4.0, 47.8], [0.62, 2.48, 47.79], [3.39, 6.78, 47.55], [1.96, 5.33, 47.56], [-2.98, 3.27, 47.01], [2.72, 3.2, 47.01], [-0.1, 0.37, 47.01], [-0.16, 6.1, 47.01], [-3.7, 5.28, 46.15], [-2.17, 6.83, 46.15], [0.66, 8.08, 46.12], [-0.92, 9.68, 46.13], [-1.74, 3.19, 45.05], [1.48, 3.28, 45.05], [-0.18, 1.61, 45.05], [-0.09, 4.86, 45.06], [-0.94, 9.7, 43.9], [0.69, 8.05, 43.9], [-2.15, 6.85, 43.84], [-3.71, 5.27, 43.84], [2.68, 3.23, 43.02], [-2.93, 3.24, 43.02], [-0.13, 6.06, 43.02], [-0.13, 0.41, 43.02], [1.9, 5.27, 42.17], [3.45, 6.84, 42.17], [0.68, 2.41, 42.12], [-0.95, 4.07, 42.12], [-1.74, 8.85, 41.01], [1.48, 8.91, 41.01], [-0.18, 7.26, 41.01], [-0.08, 10.49, 41.01], [-0.94, 4.06, 39.89], [0.69, 2.41, 39.89], [3.45, 6.84, 39.84], [1.89, 5.27, 39.84], [-2.93, 3.23, 38.99], [2.68, 3.24, 38.99], [-0.13, 0.41, 38.99], [-0.13, 6.05, 38.99], [-3.71, 5.27, 38.14], [-2.15, 6.84, 38.14], [0.68, 8.05, 38.09], [-0.95, 9.71, 38.09], [-1.74, 3.21, 36.98], [1.48, 3.27, 36.98], [-0.18, 1.62, 36.98], [-0.08, 4.85, 36.98], [-0.94, 9.7, 35.86], [0.69, 8.05, 35.86], [-2.15, 6.84, 35.81], [-3.71, 5.27, 35.81], [2.68, 3.23, 34.96], [-2.93, 3.24, 34.96], [-0.13, 6.06, 34.96], [-0.13, 0.41, 34.96], [1.9, 5.27, 34.11], [3.45, 6.84, 34.11], [0.68, 2.41, 34.06], [-0.95, 4.07, 34.06], [-1.74, 8.85, 32.95], [1.48, 8.91, 32.94], [-0.18, 7.26, 32.95], [-0.08, 10.49, 32.95], [-0.94, 4.06, 31.83], [0.69, 2.41, 31.83], [3.45, 6.84, 31.78], [1.89, 5.27, 31.78], [-2.93, 3.23, 30.93], [2.68, 3.24, 30.93], [-0.13, 0.41, 30.93], [-0.13, 6.05, 30.93], [-3.71, 5.27, 30.13], [-2.15, 6.85, 30.11], [0.68, 8.05, 30.06], [-0.95, 9.7, 30.05], [-1.72, 3.19, 28.9], [1.49, 3.27, 28.87], [-0.16, 1.61, 28.88], [-0.09, 4.84, 28.88], [-0.95, 9.69, 27.82], [0.67, 8.05, 27.85], [-2.18, 6.84, 27.8], [-3.7, 5.3, 27.84], [2.71, 3.2, 26.89], [-2.98, 3.3, 26.91], [-0.19, 6.11, 26.9], [-0.07, 0.38, 26.91], [1.94, 5.33, 26.31], [3.38, 6.76, 26.35], [0.59, 2.46, 25.88], [-1.04, 4.11, 25.9], [0.83, 9.75, 25.57], [-0.77, 8.11, 25.58]], "largest_force_eV_per_A": 0.073}, "notes_on_the_results": {"warnings": ["The slab of IrP₃ carries a field, by which its levels are put 0.12 eV lower at the interface than in its middle. The values are less sure for that.", "Alone, the slab of IrP₃ has states deep in its gap, as a face that isn't fully reconstructed does. Its bare levels, the dipole and the work may therefore be far from a real surface's, and so may the line-up where the crystals hardly bond.", "The joined cell has next to no gap in r²SCAN, so the offsets depend on how the states there are filled.", "The joined cell has rearranged, moving an atom of P in IrP₃ by 1.3 Å, and another search could end elsewhere.", "Alone, the slab of IrP₃ has rearranged, moving an atom of P by 1.3 Å, much as in the joined cell. Its bare levels are that slab's, and the work is measured against it."]}, "run_times": ["structure search with the learned potential PET-MAD and D3 (240 atoms): 582 s on 16 vCPUs (AMD EPYC).", "r²SCAN+rVV10 potentials and edges of a bulk crystal in our DFT code, 2 runs (4 to 16 atoms): 5 to 6 s each on 16 vCPUs (AMD EPYC).", "HSE06 band edges of a bulk crystal in our DFT code, 2 runs (4 to 16 atoms): 6 to 12 s each on 16 vCPUs (AMD EPYC).", "r²SCAN+rVV10 relaxation of a slab in our DFT code, 3 runs (96 to 240 atoms): 71 to 1,289 s each on 16 vCPUs (Intel Xeon).", "r²SCAN+rVV10 single point of a slab in our DFT code (240 atoms): 311 s on 60 vCPUs (Intel Xeon).", "r²SCAN+rVV10 single point of a slab in our DFT code, 2 runs (96 to 144 atoms): 93 to 119 s each on 16 vCPUs (AMD EPYC, Intel Xeon)."]}